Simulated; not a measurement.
{"formula": "Y5AuSn3", "space_group": "P6_3/mcm", "property": "magnetic ground state among collinear orders", "method": {"name": "r²SCAN", "program": "dft", "known_error": "On metals with no moment on V to Ni or in an f shell in our tests, it told rightly whether a magnet has a net moment or is an antiferromagnet in 4 of 7, gave moments to 7 of 18 that have no magnetic order, and made weak magnets' moments several times too large. Its competing phases and elements may have used any of our builds. Put on one zero, their energies agreed within 0.13 meV per atom in nine of ten, but about one magnetic run in fifty ended in another state."}, "notes": ["The moments are spins alone, and a site's is that within a sphere whose radius is about 0.4 of its atom's shortest bond.", "A label such as Y1 counts that element's sites, in the structure's order.", "The values with spin–orbit coupling rest on a further run, with no atom moved and the spins started along c. All the others leave it out.", "The polarisation is averaged over about 0.1 eV."], "caution": "Some of these results are doubtful; see the notes after them.", "values": {"magnetic_order": "ferromagnetic", "kind_of_order_is_decided_in_this_method": false, "net_moment_μB_per_formula_unit": 1.23, "magnetisation_T": 0.059, "site_moments_μB": {"Y1": 0.16, "Y2": 0.09, "Sn": -0.04}, "spin_polarisation_at_fermi_level_percent": 14, "with_spin_orbit": {"sizes_of_spin_moments_μB": {"Y": 0.11}, "net_spin_moment_μB_per_formula_unit": 1.15}, "without_it_on_the_same_k_points": {"sizes_of_spin_moments_μB": {"Y": 0.13}, "net_spin_moment_μB_per_formula_unit": 1.3}, "list_of_orders": [{"order": "parallel spins", "energy_meV_per_magnetic_atom": 0}, {"order": "no moments", "energy_meV_per_magnetic_atom": 2.7}]}, "structure": {"cell": {"a": 9.152, "c": 6.703}, "sites": [["Y", "4d", "1/3", "2/3", 0], ["Y", "6g", 0.2644, 0, 0.25], ["Au", "2b", 0, 0, 0], ["Sn", "6g", 0.6114, 0, 0.25]], "relaxed_in": "r²SCAN", "starting_structure": "a guess, made by putting other elements into another crystal's structure, and relaxing or resizing it with learned potentials"}, "ground_state": {"method": "r²SCAN", "program": "dft", "energy_above_hull_meV_per_atom": 15}, "notes_on_the_results": {"notes": ["By their coarse meshes of k-points, the list's energies can be several meV off.", "The magnetic order is undecided, since the lowest states are too close to rank with confidence. One of them has no moments, and the values are for another. DFT often gives a metal weak moments that the real one lacks, so this one's may not be real.", "No state is clearly lower than this one, of those found from 14 collinear starts. The list's distances and energies, per Y, are from rougher runs with fewer k-points, on the structure relaxed from parallel spins. With the two compared states relaxed and with the full k-points, the best other state lies 1.3 meV per Y higher. One rougher run, whose opposed spins are slight within the atomic spheres, ended 1.2 meV per Y above parallel spins, and isn't counted among the other states."]}}